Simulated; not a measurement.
{"formula": "TlPmMo2O8", "space_group": "P4/nnc", "property": "refractive index and optical absorption", "method": {"name": "r²SCAN by independent particles, moved to HSE06's gap, without excitons, local fields, phonons or spin–orbit coupling", "program": "our DFT code", "known_error": "We have no test with 4f electrons held in the core, and in our tests on 54 other crystals with direct gaps over 1.2 eV, it missed the refractive index measured below the gap by 3% on average."}, "notes": ["If p, d or f levels of Tl form a band edge, spin–orbit coupling mixes them, which can brighten a weak or forbidden transition, though not one that parity forbids, and can shrink the spread between polarisations. The 4f electrons of Pm are held in the core, so every transition from or to them is missing, and the real crystal can absorb light below these onsets.", "The onsets share the error of HSE06's gap. In our tests on 35 oxides of early transition metals to which it gave over 4 eV, HSE06's gap was always wider than the measured one, mostly an edge of absorption, by 1.0 eV on average.", "Coordinates of k are in the reciprocal axes of the conventional cell.", "The remaining notes are on the crystal's structure and ground state.", "Pm is calculated as trivalent, with its 4f electrons held in the core, so their moment and levels are left out. Its PAW file is pslibrary's, regenerated with an added f projector that was set by agreement with VASP.", "The gap in r²SCAN is usually too narrow, but the 4f levels that are left out, above all Pr's and Tb's, can really lie inside a wide gap, and make the real one narrower still.", "The ground state's values with spin–orbit coupling are our DFT code's without it, plus the changes that VASP finds in r²SCAN, since our DFT code can't add it with our PAW files that hold 4f electrons in the core."], "values": {"refractive_index_at_long_wavelengths": 2.1, "electronic_permittivity": 4.39, "refractive_index_at_589_nm": 2.16, "refractive_index_at_589_nm_by_polarisation": {"across c": 2.14, "along c": 2.18}, "birefringence_at_long_wavelengths": 0.032, "birefringence_at_589_nm": 0.037, "abbe_number": 25, "onset_of_direct_absorption_at_1_per_μm_eV": 4.66, "onset_above_band_gap_eV": 0.08, "onset_of_direct_absorption_at_10_per_μm_eV": 4.98, "direct_absorption_at_589_nm_per_μm": 0, "efficiency_of_an_ideal_solar_cell_0.5_μm_thick_by_direct_absorption_percent": 0.0}, "structure": {"origin_choice": 2, "cell": {"a": 6.273, "c": 9.533}, "sites": [["Tl", "2a", 0.25, 0.25, 0.25], ["Pm", "2b", 0.25, 0.25, 0.75], ["Mo", "4d", 0.25, 0.75, 0], ["O", "16k", 0.0554, 0.6351, 0.1112]], "relaxed_in": "r²SCAN", "starting_structure": "a guess, made by putting other elements into another crystal's structure, and relaxing or resizing it with learned potentials"}, "ground_state": {"method": "r²SCAN", "program": "our DFT code", "energy_above_hull_meV_per_atom": 0, "magnetic_order_without_4f_moments": "none"}, "notes_on_the_results": {"notes": ["Every transition is moved up by 0.80 eV, which makes the least direct gap 4.60 eV, as in HSE06. That is also its band gap, to within 0.02 eV.", "The transition across r²SCAN's least direct gap, at a point near k = (0.5, 0.5, 0.28), is weak: its Kane energy 2|p|²/m is 0.31 eV, as a mean over polarisations (0.47 across c and 0.00 along c). That is summed over the 2 transitions within about 0.03 eV of the lowest. The first transition at that point whose mean Kane energy is 1 eV or more lies 0.47 eV higher.", "Some polarisation reaches 1 per μm at 4.63 eV, and at 4.75 eV all of them do, a spread of 0.12 eV. By axis, it is first reached at 4.63 eV across c and 4.75 eV along c.", "Up to 12 eV, the mean ε₂, smoothed by 0.1 eV, has peaks of 7.0 at 5.9 eV and 7.3 at 8.6 eV."]}, "run_times": {"this_property": ["Our DFT code, HSE06 single point with band energies (24 atoms, 18 k-points, bands at 7 k-points): 3.4 min on 16 vCPUs (Intel Xeon).", "Our DFT code, r²SCAN single point with independent-particle optics (24 atoms, 75 k-points, 208 bands, k·p interpolation between the k-points): 2.0 min on 4 vCPUs (Intel Xeon).", "Our DFT code, r²SCAN single point with independent-particle optics (24 atoms, 75 k-points, 1 k-point for the optics, 74 empty bands): 34 s on 4 vCPUs (Intel Xeon).", "Together these used 64 vCPU-minutes."]}}